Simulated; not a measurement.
{"material": "P6₃/mmc Cd(0001) on Fm-3m ZrO₂(111)", "family": "metals on semiconductors and insulators", "design": {"substrate": "ZrO2 Fm-3m", "film": "Cd", "fit": 1}, "method": "One abrupt interface between two stoichiometric slabs in vacuum, at 0 K, with the film strained to the substrate. Indices are on the axes of each space group's standard setting. Each crystal was relaxed beforehand in r²SCAN+rVV10 in VASP. The learned potential PET-MAD ranked its faces and endings, and with D3 chose the arrangement, and but for magnetic metals and some other magnets set the film's thinning and inner displacements and each slab's far face, which DFT holds as they are. r²SCAN+rVV10 in our DFT code (PAW, 480 eV, dipole correction) relaxed up to 6 Å on each side of the interface, and the same atoms of each slab alone, for up to three pairs of endings. The values are those of the pair with the highest work of separation less the cost of its two cuts, which is the potential's less what the bare slabs gain in DFT. Band edges are those of the unstrained bulk crystals in HSE06, plus any spin–orbit shift from r²SCAN in VASP, lined up by the atoms' potentials in each slab's middle, and followed to the interface along any field there.", "check_against_measurements": {"summary": "The barriers were compared with published measurements on 249 pairs, whatever face was measured and with a pair's two barriers related by its measured gap, and were 0.45 eV off for electrons and 0.53 for holes (root mean square), with the largest misses on wide gaps. Their differences between two substrates under one metal beat predicting none, though for electrons only narrowly without the gaps of over 5 eV, but those between two metals on one substrate didn't: they were 0.44 eV off against 0.38, though 70% of those measured at 0.2 eV or more had the right sign. The works were compared with those of 62 pairs, mostly from liquid drops on ceramics or glass and then raised by 28% (the median by which the solid metals' calculated surface energies exceed their liquids' measured surface tensions), and were 0.76 J/m² too high on average, most of all on nitrides, SiC and diamond, and their differences were worse than predicting none (1.04 against 0.54 J/m²). The dipole is unchecked. Where two metals' barriers were calculated to differ by 0.65 eV or more, the measured difference was typically a third of that, so a ranking of metals is the calculation's, and may not hold in real contacts. The 25 electron barriers that were calculated at 0.6 eV or less, with 1.5 eV or more for holes, were 0.5 eV too low on average. About a fifth of the library was added after this comparison: most of its magnets, ordered alloys and semimetals, every crystal of over 24 atoms, and those with Pr, Nd or a noble gas. Eleven electron barriers with those metals, seven of them Cr's, were then 0.77 eV off, or 0.43 without Cr on BN, which was 2.2 eV too low. Three more were stopped unfinished.", "properties": {"electron barrier": {"bar": "missed, with an error in a change of substrate of 0.63 eV, against a bar of 0.40 and 1.31 for predicting no change", "least_change_taken_as_resolved": "0.65 eV"}, "hole barrier": {"bar": "missed, with an error in a change of substrate of 0.80 eV, against a bar of 0.40 and 1.71 for predicting no change", "least_change_taken_as_resolved": "0.8 eV"}}, "failed": {"a barrier's change between two metals on one substrate": "an error of 0.44 eV, against a bar of 0.40 and 0.38 for predicting no change", "work of separation": "an error in a change of 1.04 J/m², against a bar of 0.45 and 0.54 for predicting no change"}}, "known_limit": "Against measurements of liquid metals on crystals with a gap, this method's works of separation did worse than predicting no change. They are those of ideal, clean faces, and can be many times the measured ones, above all on diamond, SiC and nitrides. Our DFT code often warns that a k-mesh, which is shifted off Γ, lacks the crystal's symmetry. For 107 bulk crystals with that warning, the HSE06 gaps were within 0.1 eV of VASP's. Its effect on the slabs is untested.", "warnings": ["Nothing tests how far the two crystals would react in time, or whether this interface could be grown. Other faces, endings or oxygen contents can give very different values."], "substrate": {"formula": "ZrO2", "space_group": "Fm-3m", "lattice_lengths_A": [5.081, 5.081, 5.081], "face": "(111)", "cells_in_the_ending": 1, "outer_planes_before_relaxing": "O, Zr at 0.7 Å, O at 1.5 Å, O at 2.9 Å", "on_the_relaxed_bare_face": "each element's outermost atom lies at a depth of 0.0 Å for O and 0.8 Å for Zr", "hse06_gap_eV": 5.0, "r2scan_rvv10_gap_without_spin_orbit_coupling_eV": 3.89, "spin_orbit_coupling_included": true, "bare_ionisation_energy_eV": 7.88, "bare_electron_affinity_eV": 2.89}, "film": {"formula": "Cd", "space_group": "P6_3/mmc", "lattice_lengths_A": [2.981, 2.981, 5.549], "face": "(0001)", "cells_in_the_ending": 1, "outer_planes_before_relaxing": "Cd, Cd at 2.8 Å", "note": "The lattice lengths are the unstrained crystal's, and the bare levels the strained film's.", "bare_work_function_eV": 4.02}, "fit": "4 cells of Cd(0001) on 3 of ZrO₂(111), with [2-1-10] along [1-21], in 33.5 Å² and 83 atoms; the film is strained by +4.4% and +4.4% in the plane and −9.2% along its normal", "values": {"electron_barrier_eV": 0.77, "hole_barrier_eV": 4.23, "work_of_separation_J_per_m2": 0.46, "shortest_distance_across_A": 2.5, "interface_dipole_eV": 0.36}, "standard_errors": {}, "definitions": {"electron_barrier_eV": "The substrate's conduction edge less the Fermi level.", "hole_barrier_eV": "The Fermi level less the substrate's valence edge.", "work_of_separation_J_per_m2": "The energy to part the interface into two relaxed slabs, with the film still strained.", "shortest_distance_across_A": "The shortest distance between an atom of the substrate and one of the film.", "interface_dipole_eV": "How far joining raises the film's levels against the substrate's, from where a common vacuum level puts them."}, "search": ["the learned potential PET-MAD, with D3's dispersion, relaxed 32 placings, and has a work of separation of 0.59 J/m² for this one", "ZrO₂ ends, before relaxing and in one cell of its face, in O, Zr at 0.7 Å, O at 1.5 Å, O at 2.9 Å", "Cd ends, before relaxing and in one cell of its face, in Cd, Cd at 2.8 Å"], "other_endings": [], "bonding": "shortest distance across 2.50 Å (Cd–O, the film's atom first); contacts within 1.17 times their covalent radii and 0.7 Å of both atoms' shortest: none", "structure": {"cell_A": [[0.0, 6.223, 0.0], [-5.389, -3.111, 0.0], [0.0, 0.0, 46.08]], "symbols": "O Zr O O Zr O O Zr O O Zr O O Zr O O Zr O O Zr O O Zr O O Zr O O Zr O O Zr O O Zr O O Zr O O Zr O O Zr O O Zr O O Zr O O Zr O O Zr O O Zr O O Zr O Cd Cd Cd Cd Cd Cd Cd Cd Cd Cd Cd Cd Cd Cd Cd Cd Cd Cd Cd Cd", "substrate_atoms": 63, "positions_from_the_learned_potential_A": [[-3.59, 2.07, 6.91], [-3.59, -0.01, 7.71], [-1.79, 1.04, 8.45], [-3.59, -0.0, 9.85], [-1.8, 1.03, 10.6], [-3.59, 2.07, 11.33], [-1.8, 1.04, 12.8], [-3.59, 2.07, 13.53], [-3.59, 0.0, 14.26], [-3.59, 2.07, 15.73], [-3.59, -0.0, 16.46], [-1.8, 1.04, 17.2], [-3.59, -0.0, 18.66], [-1.8, 1.04, 19.4], [-3.59, 2.07, 20.13], [-1.79, 1.04, 21.63], [-3.59, 2.07, 22.3], [-3.61, -0.0, 23.08], [-3.56, 2.06, 24.52], [-3.62, -0.01, 25.2], [-1.78, 1.02, 26.12], [-5.39, -1.04, 6.91], [-0.0, 6.21, 7.71], [-3.59, 4.15, 8.45], [-5.39, 3.11, 9.85], [-3.6, -2.08, 10.6], [-5.39, -1.04, 11.33], [-3.59, -2.07, 12.8], [-5.39, -1.04, 13.53], [-0.0, 0.0, 14.26], [-5.39, -1.04, 15.73], [-0.0, 0.0, 16.46], [-3.59, -2.07, 17.2], [-0.0, 0.0, 18.66], [-3.59, -2.07, 19.4], [-5.39, -1.04, 20.13], [-3.59, -2.07, 21.62], [-5.39, -1.04, 22.3], [-5.37, 3.1, 23.1], [-0.03, 2.07, 24.51], [-5.37, 3.1, 25.21], [-3.6, -2.07, 26.02], [-1.79, 5.19, 6.91], [-1.8, 3.1, 7.71], [-5.39, 1.04, 8.45], [-1.8, 3.11, 9.85], [-0.0, 4.15, 10.6], [-1.8, 5.18, 11.33], [-0.0, 4.15, 12.8], [-1.8, 5.19, 13.53], [-1.8, 3.11, 14.26], [-1.8, 5.19, 15.73], [-1.8, 3.11, 16.46], [-0.0, 4.15, 17.2], [-1.8, 3.11, 18.66], [0.0, 4.15, 19.4], [-1.8, 5.19, 20.13], [-0.0, 4.15, 21.62], [-1.8, 5.19, 22.3], [-1.8, 3.13, 23.08], [-1.8, -1.02, 24.51], [-1.8, 3.15, 25.19], [-5.38, 1.05, 26.02], [-1.75, 4.01, 39.17], [-2.65, -0.66, 36.56], [-1.75, 4.01, 34.06], [-2.64, -0.63, 31.52], [-1.74, 4.0, 29.01], [-1.75, 0.9, 39.17], [-2.65, 2.45, 36.56], [-1.75, 0.9, 34.06], [-2.65, 2.43, 31.51], [-1.76, 0.93, 28.49], [-4.45, 2.45, 39.17], [-5.35, -2.21, 36.56], [-4.45, 2.45, 34.06], [-5.38, -2.2, 31.51], [-4.48, 2.46, 28.99], [-4.45, -0.66, 39.17], [-5.35, 0.9, 36.56], [-4.45, -0.66, 34.06], [-5.35, 0.91, 31.58], [-4.42, -0.65, 28.99]], "relaxed_positions_A": [[-3.59, 2.07, 6.91], [-3.59, -0.01, 7.71], [-1.79, 1.04, 8.45], [-3.59, -0.0, 9.85], [-1.8, 1.03, 10.6], [-3.59, 2.07, 11.33], [-1.8, 1.04, 12.8], [-3.59, 2.07, 13.53], [-3.59, 0.0, 14.26], [-3.59, 2.07, 15.73], [-3.59, 0.0, 16.46], [-1.8, 1.04, 17.2], [-3.59, 0.0, 18.66], [-1.8, 1.04, 19.4], [-3.59, 2.07, 20.13], [-1.79, 1.03, 21.62], [-3.59, 2.07, 22.34], [-3.61, -0.01, 23.08], [-3.56, 2.06, 24.5], [-3.61, -0.01, 25.22], [-1.79, 1.02, 26.06], [-5.39, -1.04, 6.91], [-0.0, 6.21, 7.71], [-3.59, 4.15, 8.45], [-5.39, 3.11, 9.85], [-3.6, -2.08, 10.6], [-5.39, -1.04, 11.33], [-3.59, -2.07, 12.8], [-5.39, -1.04, 13.53], [0.0, 0.0, 14.26], [-5.39, -1.04, 15.73], [0.0, 0.0, 16.46], [-3.59, -2.07, 17.2], [0.0, 0.0, 18.66], [-3.59, -2.07, 19.4], [-5.39, -1.04, 20.13], [-3.59, -2.07, 21.6], [-5.39, -1.04, 22.34], [-5.37, 3.1, 23.09], [-0.03, 2.06, 24.49], [-5.37, 3.1, 25.23], [-3.6, -2.08, 25.97], [-1.79, 5.19, 6.91], [-1.8, 3.1, 7.71], [-5.39, 1.04, 8.45], [-1.8, 3.11, 9.85], [-0.0, 4.15, 10.6], [-1.8, 5.18, 11.33], [0.0, 4.15, 12.8], [-1.8, 5.19, 13.53], [-1.8, 3.11, 14.26], [-1.8, 5.19, 15.73], [-1.8, 3.11, 16.46], [0.0, 4.15, 17.2], [-1.8, 3.11, 18.66], [0.0, 4.15, 19.4], [-1.8, 5.19, 20.13], [0.0, 4.15, 21.6], [-1.8, 5.18, 22.34], [-1.8, 3.13, 23.08], [-1.8, -1.02, 24.49], [-1.8, 3.13, 25.22], [-5.39, 1.04, 25.97], [-1.75, 4.04, 39.28], [-2.65, -0.62, 36.66], [-1.75, 4.04, 34.17], [-2.65, -0.64, 31.55], [-1.76, 4.02, 28.96], [-1.75, 0.93, 39.28], [-2.65, 2.49, 36.66], [-1.75, 0.93, 34.17], [-2.66, 2.44, 31.54], [-1.76, 0.94, 28.56], [-4.44, 2.49, 39.28], [-5.34, -2.18, 36.66], [-4.44, 2.49, 34.17], [-5.38, -2.19, 31.54], [-4.48, 2.5, 28.96], [-4.44, -0.62, 39.28], [-5.34, 0.93, 36.66], [-4.44, -0.62, 34.17], [-5.36, 0.92, 31.57], [-4.43, -0.6, 28.95]], "largest_force_eV_per_A": 0.073}, "run_times": ["structure search with the learned potential PET-MAD and D3 (83 atoms): 223 s on 16 vCPUs (AMD EPYC).", "r²SCAN+rVV10 potentials and edges of a bulk crystal in our DFT code (3 atoms): 3 s on 16 vCPUs (AMD EPYC).", "HSE06 band edges of a bulk crystal in our DFT code (3 atoms): 7 s on 16 vCPUs (Intel Xeon).", "r²SCAN+rVV10 relaxation of a slab in our DFT code, 3 runs (20 to 83 atoms): 31 to 193 s each on 16 vCPUs (AMD EPYC).", "r²SCAN+rVV10 single point of a slab in our DFT code, 3 runs (20 to 83 atoms): 43 to 174 s each on 16 vCPUs (AMD EPYC)."]}